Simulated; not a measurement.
{"title": "Li dissolved in Ta₂AlC", "series": ["Guests in Ta₂AlC, between the sites", "Guests in Ta₂AlC, on the Al site", "Guests in Ta₂AlC, on the Ta site", "Li in conducting carbides, between the sites", "Li in conducting carbides, on a metal's site"], "method": "Plane-wave PAW DFT in our DFT code, in a neutral periodic cell of the ideal crystal, of fixed size, at 0 K, with no zero-point energy or spin–orbit coupling. The learned potential PET-OMat-S 1.0 proposed starting structures, and gives none of the values. r²SCAN relaxed them with quicker settings: a 2×2×2 k-mesh, a smearing of 0.2 eV, coarser grids, larger cores for a host's late metals, and plane waves that fade out around 390 eV. r²SCAN's energies are single points at those structures, on a 6×6×5 mesh (interpolated from a coarser one) with that cutoff at 390 eV and a search for lower electronic and magnetic states, and are extrapolated from a smearing of 0.1 eV to none. PBEsol, RPBE and optB86b-vdW gave single points on the coarse mesh, with spin only where r²SCAN has moments and with those structures stretched to each one's own lattice, and take r²SCAN's correction for the mesh. Tantalum has 13 valence electrons.", "definitions": "A solution energy is that of putting one guest atom in the crystal, and is positive where that costs energy. The guest comes from body-centred cubic Li. A removed host atom joins its own pure element (body-centred cubic Ta; face-centred cubic Al; diamond), so energies for different sites aren't for one equilibrium. A relaxation volume is by how much the defect would swell the crystal at a fixed shape (which the bulk modulus also assumes), from the cell's pressure. The strain energy is roughly what that swelling would take off the solution energy, and hasn't been taken off.", "known_errors": "These solution energies haven't been checked against measurements. In tests, a final mesh 1.6 times as dense moved 9 solution energies by 0.03 eV on average (0.9% of their size, and 0.06 eV at most). Cells of twice the size moved 15 solution energies by 0.05 eV on average (1.4% of their size, and 0.19 eV at most). VASP in our DFT code's place moved 9 solution energies by 0.01 eV on average (0.3% of their size, and 0.03 eV at most).", "host": {"name": "Ta₂AlC", "structure": "layered MAX phase", "space_group": "P6_3/mmc (194)", "r²SCAN lattice constants, Å": [3.076, 3.076, 13.93], "r²SCAN bulk modulus, GPa": 205, "supercell": "128 sites, at least 12.3 Å from their images", "formation energy, eV per atom": {"r²SCAN": -0.62, "PBEsol": -0.58, "RPBE": -0.56, "optB86b-vdW": -0.57}}, "sites": {"on the Ta site": {"solution energy, eV": {"against pure Ta": {"r²SCAN": 1.45, "PBEsol": 1.65, "RPBE": 1.37, "optB86b-vdW": 1.49}}, "agreement": "r²SCAN, PBEsol, RPBE and optB86b-vdW put it from 1.37 to 1.65 eV, a spread of 19% of r²SCAN's value.", "in r²SCAN": {"guest's nearest atoms' distances, Å": {"C": [2.15, 2.15, 2.16]}, "guest's moment, μB": 0.0, "relaxation volume, Å³": -0.3, "those distances in the perfect crystal, Å": {"C": [2.18, 2.18, 2.18]}, "guest's distance from the site, Å": 0.08, "largest move of a host atom, Å": 0.05, "strain energy of the fixed cell, eV": 0.0, "atoms around the guest (x y z from it, Å)": "C 1.56 0.91 -1.18; C -1.56 0.91 -1.18; C 0.00 -1.80 -1.18; Al -1.49 -0.86 2.29; Al 1.49 -0.86 2.29; Al 0.00 1.73 2.29; Ta -1.51 -0.87 -2.41; Ta 1.51 -0.87 -2.41; Ta 0.00 1.76 -2.40; Ta 1.54 2.63 0.07; Ta -1.54 2.63 0.07; Ta -3.05 0.02 0.06; Ta 3.05 0.02 0.06; Ta -1.51 -2.65 0.06; Ta 1.51 -2.65 0.06"}}, "on the Al site": {"solution energy, eV": {"against pure Al": {"r²SCAN": 1.19, "PBEsol": 1.21, "RPBE": 1.08, "optB86b-vdW": 1.18}}, "agreement": "r²SCAN, PBEsol, RPBE and optB86b-vdW put it from 1.08 to 1.21 eV, a spread of 11% of r²SCAN's value.", "in r²SCAN": {"guest's nearest atoms' distances, Å": {"Ta": [2.87, 2.87, 2.87, 2.87, 2.87, 2.87], "Al": [3.01, 3.01, 3.01, 3.01, 3.01, 3.01]}, "guest's moment, μB": 0.0, "relaxation volume, Å³": 1.1, "those distances in the perfect crystal, Å": {"Ta": [2.85, 2.85, 2.85, 2.85, 2.85, 2.85], "Al": [3.08, 3.08, 3.08, 3.08, 3.08, 3.08]}, "guest's distance from the site, Å": 0.0, "largest move of a host atom, Å": 0.07, "strain energy of the fixed cell, eV": 0.0, "atoms around the guest (x y z from it, Å)": "Ta -1.54 0.88 -2.25; Ta -1.54 0.88 2.25; Ta 1.54 0.88 2.25; Ta 1.54 0.88 -2.25; Ta 0.00 -1.79 -2.25; Ta 0.00 -1.79 2.25; Al -3.01 0.02 0.00; Al -1.52 2.60 0.00; Al 3.01 0.02 0.00; Al 1.52 2.60 0.00; Al 1.49 -2.62 0.00; Al -1.49 -2.62 0.00"}}, "added, as an interstitial": {"solution energy, eV": {"r²SCAN": 1.6, "PBEsol": 1.54, "RPBE": 1.59, "optB86b-vdW": 1.54}, "agreement": "r²SCAN, PBEsol, RPBE and optB86b-vdW put it from 1.54 to 1.60 eV, a spread of 4% of r²SCAN's value.", "in r²SCAN": {"form": "The guest lies off the sites, 1.76 Å from the nearest.", "guest's nearest atoms' distances, Å": {"Al": [2.18, 2.19, 2.19], "Ta": [2.81, 2.81, 2.81, 2.81, 2.81, 2.81]}, "guest's moment, μB": 0.0, "relaxation volume, Å³": 7.0, "atoms around the guest (x y z from it, Å)": "Al 0.00 -2.18 0.00; Al 1.88 1.12 0.00; Al -1.88 1.12 0.00; Ta 1.54 -0.88 2.18; Ta -1.54 -0.88 2.18; Ta 0.00 1.78 2.18; Ta -1.53 -0.88 -2.18; Ta 1.53 -0.88 -2.18; Ta 0.00 1.78 -2.18; C 0.00 0.02 3.45; C 0.00 0.02 -3.46", "strain energy of the fixed cell, eV": 0.02}}}, "run_times": ["r²SCAN relaxation of the perfect supercell, in our DFT code (128 atoms): 80 s on 16 vCPUs (AMD EPYC).", "r²SCAN single points at the full cutoff, on the fine mesh with a search for lower electronic states, and on the coarse mesh, in our DFT code (128 atoms): 468 s on 32 vCPUs (AMD EPYC).", "single points in PBEsol, RPBE, optB86b-vdW, in our DFT code (128 atoms): 204 s on 8 vCPUs (AMD EPYC).", "relaxations of a reference crystal or molecule in each functional, in our DFT code, 10 runs (1 to 8 atoms): 4 to 43 s each on 8 vCPUs (AMD EPYC, Intel Xeon).", "a search for single sites' forms with the learned potential PET-OMat-S 1.0, which only proposes structures, 2 runs (128 atoms): 92 to 222 s each on 4 vCPUs (AMD EPYC).", "r²SCAN relaxations of one site, in our DFT code, 2 runs (128 atoms): 124 to 479 s each on 8 vCPUs (AMD EPYC 9755).", "r²SCAN single points at the full cutoff, on the fine mesh with a search for lower electronic states, and on the coarse mesh, in our DFT code, 7 runs (128 to 129 atoms): 31 to 60 s each on one H100.", "single points in PBEsol, RPBE, optB86b-vdW, in our DFT code, 3 runs (128 to 129 atoms): 10 to 44 s each on one H100.", "a search for forms and paths with the learned potential PET-OMat-S 1.0, which only proposes structures (129 atoms): 916 s on 8 vCPUs (AMD EPYC).", "a stretch of the search for the lowest path, which is many r²SCAN relaxations and elastic bands, in our DFT code (129 atoms): 438 s on one H100."]}